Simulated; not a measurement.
{"material": "P4/mcc NbTe₄(100) on P6₃mc CdSe(10-10)", "family": "metals on semiconductors and insulators", "design": {"substrate": "CdSe", "film": "NbTe4", "fit": 1}, "method": "One abrupt interface between two stoichiometric slabs in vacuum, at 0 K, with the film strained to the substrate. Indices are on the axes of each space group's standard setting. Each crystal was relaxed beforehand in r²SCAN+rVV10 in VASP. The learned potential PET-MAD ranked its faces and endings, and with D3 chose the arrangement, and but for magnetic metals and some other magnets set the film's thinning and inner displacements and each slab's far face, which DFT holds as they are. r²SCAN+rVV10 in our DFT code (PAW, 480 eV, dipole correction) relaxed up to 6 Å on each side of the interface, and the same atoms of each slab alone, for up to three pairs of endings. The values are those of the pair with the highest work of separation less the cost of its two cuts, which is the potential's less what the bare slabs gain in DFT. Band edges are those of the unstrained bulk crystals in HSE06, plus any spin–orbit shift from r²SCAN in VASP, lined up by the atoms' potentials in each slab's middle, and followed to the interface along any field there.", "check_against_measurements": {"summary": "The barriers were compared with published measurements on 249 pairs, whatever face was measured and with a pair's two barriers related by its measured gap, and were 0.45 eV off for electrons and 0.53 for holes (root mean square), with the largest misses on wide gaps. Their differences between two substrates under one metal beat predicting none, though for electrons only narrowly without the gaps of over 5 eV, but those between two metals on one substrate didn't: they were 0.44 eV off against 0.38, though 70% of those measured at 0.2 eV or more had the right sign. The works were compared with those of 62 pairs, mostly from liquid drops on ceramics or glass and then raised by 28% (the median by which the solid metals' calculated surface energies exceed their liquids' measured surface tensions), and were 0.76 J/m² too high on average, most of all on nitrides, SiC and diamond, and their differences were worse than predicting none (1.04 against 0.54 J/m²). The dipole is unchecked. Where two metals' barriers were calculated to differ by 0.65 eV or more, the measured difference was typically a third of that, so a ranking of metals is the calculation's, and may not hold in real contacts. The 25 electron barriers that were calculated at 0.6 eV or less, with 1.5 eV or more for holes, were 0.5 eV too low on average. About a fifth of the library was added after this comparison: most of its magnets, ordered alloys and semimetals, every crystal of over 24 atoms, and those with Pr, Nd or a noble gas. Eleven electron barriers with those metals, seven of them Cr's, were then 0.77 eV off, or 0.43 without Cr on BN, which was 2.2 eV too low. Three more were stopped unfinished.", "properties": {"electron barrier": {"bar": "missed, with an error in a change of substrate of 0.63 eV, against a bar of 0.40 and 1.31 for predicting no change", "least_change_taken_as_resolved": "0.65 eV"}, "hole barrier": {"bar": "missed, with an error in a change of substrate of 0.80 eV, against a bar of 0.40 and 1.71 for predicting no change", "least_change_taken_as_resolved": "0.8 eV"}}, "failed": {"a barrier's change between two metals on one substrate": "an error of 0.44 eV, against a bar of 0.40 and 0.38 for predicting no change", "work of separation": "an error in a change of 1.04 J/m², against a bar of 0.45 and 0.54 for predicting no change"}}, "known_limit": "Against measurements of liquid metals on crystals with a gap, this method's works of separation did worse than predicting no change. They are those of ideal, clean faces, and can be many times the measured ones, above all on diamond, SiC and nitrides.", "warnings": ["Nothing tests how far the two crystals would react in time, or whether this interface could be grown. Other faces, endings or oxygen contents can give very different values."], "substrate": {"formula": "CdSe", "space_group": "P6_3mc", "lattice_lengths_A": [4.328, 4.328, 7.049], "face": "(10-10)", "cells_in_the_ending": 1, "outer_planes_before_relaxing": "CdSe, CdSe at 1.2 Å", "on_the_relaxed_bare_face": "each element's outermost atom lies at a depth of 0.0 Å for Se and 0.8 Å for Cd", "hse06_gap_eV": 1.46, "r2scan_rvv10_gap_without_spin_orbit_coupling_eV": 1.08, "spin_orbit_coupling_included": true, "bare_ionisation_energy_eV": 6.23, "bare_electron_affinity_eV": 4.77}, "film": {"formula": "NbTe4", "space_group": "P4/mcc", "lattice_lengths_A": [6.55, 6.55, 6.895], "face": "(100)", "cells_in_the_ending": 1, "outer_planes_before_relaxing": "Te₂, Te₂ at 1.2 Å, Nb₂ at 2.1 Å", "on_the_relaxed_bare_face": "each element's outermost atom lies at a depth of 0.0 Å for Te and 2.2 Å for Nb", "note": "The lattice lengths are the unstrained crystal's, and the bare levels the strained film's.", "bare_work_function_eV": 4.74}, "fit": "2 cells of NbTe₄(100) on 3 of CdSe(10-10), with [001] along [0001], in 91.5 Å² and 112 atoms; the film is strained by +2.2% and −0.9% in the plane and −0.1% along its normal", "values": {"electron_barrier_eV": 0.39, "hole_barrier_eV": 1.07, "work_of_separation_J_per_m2": 0.34, "shortest_distance_across_A": 2.88, "interface_dipole_eV": -0.42}, "standard_errors": {}, "definitions": {"electron_barrier_eV": "The substrate's conduction edge less the Fermi level.", "hole_barrier_eV": "The Fermi level less the substrate's valence edge.", "work_of_separation_J_per_m2": "The energy to part the interface into two relaxed slabs, with the film still strained.", "shortest_distance_across_A": "The shortest distance between an atom of the substrate and one of the film.", "interface_dipole_eV": "How far joining raises the film's levels against the substrate's, from where a common vacuum level puts them."}, "search": ["the learned potential PET-MAD, with D3's dispersion, relaxed 32 placings, and has a work of separation of 0.34 J/m² for this one", "CdSe ends, before relaxing and in one cell of its face, in CdSe, CdSe at 1.2 Å", "NbTe₄ ends, before relaxing and in one cell of its face, in Te₂, Te₂ at 1.2 Å, Nb₂ at 2.1 Å"], "other_endings": [], "bonding": "shortest distance across 2.88 Å (Te–Cd, the film's atom first); contacts within 1.17 times their covalent radii and 0.7 Å of both atoms' shortest: Te–Cd 2.2 per nm² at 2.88–2.93 Å, Te–Se 1.1 per nm² at 2.90 Å", "structure": {"cell_A": [[0.0, 7.049, 0.0], [-12.985, 0.0, 0.0], [0.0, 0.0, 48.0]], "symbols": "Cd Se Cd Se Cd Se Cd Se Cd Se Cd Se Cd Se Cd Se Cd Se Cd Se Cd Se Cd Se Cd Se Cd Se Cd Se Cd Se Cd Se Cd Se Cd Se Cd Se Cd Se Cd Se Cd Se Cd Se Cd Se Cd Se Cd Se Cd Se Cd Se Cd Se Cd Se Cd Se Cd Se Cd Se Cd Se Cd Se Te Te Te Te Nb Nb Te Te Te Te Te Te Te Te Nb Nb Te Te Te Te Te Te Te Te Nb Nb Te Te Te Te Te Te Te Te Nb Nb Te Te Te Te", "substrate_atoms": 72, "positions_from_the_learned_potential_A": [[-6.49, 6.54, 8.13], [-6.49, 4.15, 7.29], [-8.66, 3.52, 8.64], [-8.66, 0.8, 8.76], [-4.33, 7.0, 11.28], [-4.33, 4.35, 11.19], [-6.49, 3.52, 12.47], [-6.49, 0.87, 12.47], [-6.49, 7.05, 14.97], [-6.49, 4.39, 14.97], [-8.66, 3.52, 16.22], [-8.66, 0.87, 16.22], [-4.33, 7.05, 18.72], [-4.33, 4.39, 18.72], [-6.49, 3.52, 19.97], [-6.49, 0.87, 19.97], [-6.49, 7.05, 22.46], [-6.49, 4.39, 22.46], [-8.66, 3.51, 23.65], [-8.65, 0.87, 23.67], [-4.37, 0.06, 26.22], [-4.36, 4.4, 26.17], [-6.55, 3.22, 26.98], [-6.49, 0.75, 27.62], [-2.16, 6.54, 8.13], [-2.16, 4.15, 7.29], [-4.33, 3.52, 8.64], [-4.33, 0.8, 8.76], [-12.98, 7.0, 11.28], [-0.0, 4.35, 11.19], [-2.16, 3.52, 12.47], [-2.16, 0.87, 12.47], [-2.16, 7.05, 14.97], [-2.16, 4.39, 14.97], [-4.33, 3.52, 16.22], [-4.33, 0.87, 16.22], [-0.0, 7.05, 18.72], [-0.0, 4.39, 18.72], [-2.16, 3.52, 19.97], [-2.16, 0.87, 19.97], [-2.16, 7.05, 22.46], [-2.16, 4.39, 22.46], [-4.33, 3.51, 23.67], [-4.33, 0.86, 23.71], [-0.04, 7.02, 26.28], [-12.97, 4.33, 26.31], [-2.23, 3.23, 27.15], [-2.21, 0.68, 27.61], [-10.82, 6.54, 8.13], [-10.82, 4.15, 7.29], [-12.99, 3.52, 8.64], [-12.98, 0.8, 8.76], [-8.66, 7.0, 11.28], [-8.66, 4.35, 11.19], [-10.82, 3.52, 12.47], [-10.82, 0.87, 12.47], [-10.82, 7.05, 14.97], [-10.82, 4.39, 14.97], [-12.99, 3.52, 16.22], [-12.99, 0.87, 16.22], [-8.66, 7.05, 18.72], [-8.66, 4.39, 18.72], [-10.82, 3.52, 19.97], [-10.82, 0.87, 19.97], [-10.82, 7.05, 22.46], [-10.82, 4.39, 22.46], [-12.97, 3.52, 23.74], [-0.01, 0.85, 23.76], [-8.51, 0.02, 26.15], [-8.7, 4.41, 26.11], [-10.79, 3.46, 27.54], [-10.74, 0.81, 27.36], [-2.56, 0.43, 40.71], [-10.34, 3.95, 40.71], [-11.74, 0.43, 39.64], [-1.15, 3.95, 39.64], [-9.69, 5.72, 38.51], [-9.69, 2.19, 38.52], [-1.08, 0.43, 37.65], [-11.82, 3.95, 37.65], [-10.72, 0.43, 36.43], [-2.17, 3.95, 36.43], [-2.3, 0.46, 34.27], [-10.7, 3.93, 34.38], [-11.77, 0.41, 33.02], [-0.98, 3.98, 33.2], [-9.79, 5.4, 32.17], [-9.79, 2.45, 32.17], [-1.18, 0.46, 31.28], [-11.98, 3.94, 31.12], [-10.8, 0.42, 30.25], [-2.42, 4.0, 29.99], [-9.05, 0.43, 40.71], [-3.84, 3.95, 40.71], [-5.25, 0.43, 39.64], [-7.65, 3.95, 39.64], [-3.2, 5.72, 38.51], [-3.2, 2.19, 38.52], [-7.57, 0.43, 37.65], [-5.32, 3.95, 37.65], [-4.23, 0.43, 36.43], [-8.67, 3.95, 36.43], [-8.84, 0.4, 34.18], [-4.21, 3.99, 34.34], [-5.3, 0.46, 32.73], [-7.5, 3.93, 32.96], [-3.16, 5.53, 32.22], [-3.16, 2.46, 32.21], [-8.02, 0.4, 31.03], [-5.24, 3.98, 30.95], [-4.08, 0.48, 30.25], [-9.07, 3.92, 29.85]], "relaxed_positions_A": [[-6.49, 6.54, 8.13], [-6.49, 4.15, 7.29], [-8.66, 3.52, 8.64], [-8.66, 0.8, 8.76], [-4.33, 7.0, 11.28], [-4.33, 4.35, 11.19], [-6.49, 3.52, 12.47], [-6.49, 0.87, 12.47], [-6.49, 7.05, 14.97], [-6.49, 4.39, 14.97], [-8.66, 3.52, 16.22], [-8.66, 0.87, 16.22], [-4.33, 7.05, 18.72], [-4.33, 4.39, 18.72], [-6.49, 3.52, 19.97], [-6.49, 0.87, 19.97], [-6.49, 7.05, 22.46], [-6.49, 4.39, 22.46], [-8.66, 3.49, 23.63], [-8.65, 0.86, 23.68], [-4.38, 0.05, 26.23], [-4.37, 4.4, 26.18], [-6.56, 3.24, 27.01], [-6.49, 0.76, 27.63], [-2.16, 6.54, 8.13], [-2.16, 4.15, 7.29], [-4.33, 3.52, 8.64], [-4.33, 0.8, 8.76], [-12.98, 7.0, 11.28], [-0.0, 4.35, 11.19], [-2.16, 3.52, 12.47], [-2.16, 0.87, 12.47], [-2.16, 7.05, 14.97], [-2.16, 4.39, 14.97], [-4.33, 3.52, 16.22], [-4.33, 0.87, 16.22], [0.0, 7.05, 18.72], [0.0, 4.39, 18.72], [-2.16, 3.52, 19.97], [-2.16, 0.87, 19.97], [-2.16, 7.05, 22.46], [-2.16, 4.39, 22.46], [-4.33, 3.51, 23.68], [-4.33, 0.86, 23.71], [-0.04, 7.0, 26.28], [-12.95, 4.32, 26.3], [-2.22, 3.23, 27.16], [-2.21, 0.67, 27.6], [-10.82, 6.54, 8.13], [-10.82, 4.15, 7.29], [-12.99, 3.52, 8.64], [-12.98, 0.8, 8.76], [-8.66, 7.0, 11.28], [-8.66, 4.35, 11.19], [-10.82, 3.52, 12.47], [-10.82, 0.87, 12.47], [-10.82, 7.05, 14.97], [-10.82, 4.39, 14.97], [-12.99, 3.52, 16.22], [-12.99, 0.87, 16.22], [-8.66, 7.05, 18.72], [-8.66, 4.39, 18.72], [-10.82, 3.52, 19.97], [-10.82, 0.87, 19.97], [-10.82, 7.05, 22.46], [-10.82, 4.39, 22.46], [-12.97, 3.51, 23.75], [-0.0, 0.84, 23.76], [-8.49, 0.02, 26.17], [-8.68, 4.42, 26.08], [-10.75, 3.47, 27.53], [-10.74, 0.81, 27.37], [-2.61, 0.44, 40.74], [-10.39, 3.96, 40.74], [-11.8, 0.44, 39.67], [-1.21, 3.97, 39.67], [-9.75, 5.73, 38.54], [-9.75, 2.21, 38.54], [-1.13, 0.44, 37.68], [-11.87, 3.96, 37.68], [-10.78, 0.44, 36.45], [-2.23, 3.96, 36.45], [-2.35, 0.47, 34.23], [-10.69, 3.94, 34.35], [-11.76, 0.42, 33.02], [-1.0, 3.99, 33.22], [-9.78, 5.42, 32.15], [-9.78, 2.45, 32.14], [-1.2, 0.47, 31.35], [-12.0, 3.95, 31.15], [-10.81, 0.43, 30.25], [-2.4, 4.01, 29.98], [-9.11, 0.44, 40.74], [-3.9, 3.96, 40.74], [-5.3, 0.44, 39.67], [-7.7, 3.97, 39.67], [-3.26, 5.73, 38.54], [-3.26, 2.21, 38.54], [-7.63, 0.44, 37.68], [-5.38, 3.96, 37.68], [-4.29, 0.44, 36.45], [-8.72, 3.96, 36.45], [-8.85, 0.42, 34.17], [-4.23, 3.99, 34.34], [-5.31, 0.46, 32.74], [-7.51, 3.94, 32.97], [-3.19, 5.5, 32.19], [-3.18, 2.49, 32.19], [-7.98, 0.41, 31.09], [-5.31, 3.99, 30.98], [-4.06, 0.48, 30.26], [-9.06, 3.93, 29.8]], "largest_force_eV_per_A": 0.069}, "run_times": ["structure search with the learned potential PET-MAD and D3 (112 atoms): 190 s on 16 vCPUs (AMD EPYC).", "r²SCAN+rVV10 potentials and edges of a bulk crystal in our DFT code (4 atoms): 6 s on 16 vCPUs (AMD EPYC).", "HSE06 band edges of a bulk crystal in our DFT code (4 atoms): 26 s on 16 vCPUs (Intel Xeon).", "r²SCAN+rVV10 relaxation of a slab in our DFT code, 3 runs (40 to 112 atoms): 78 to 499 s each on 16 vCPUs (Intel Xeon).", "r²SCAN+rVV10 single point of a slab in our DFT code (112 atoms): 313 s on 60 vCPUs (Intel Xeon).", "r²SCAN+rVV10 single point of a slab in our DFT code, 2 runs (40 to 72 atoms): 108 to 357 s each on 16 vCPUs (Intel Xeon)."]}